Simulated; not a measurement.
{"material": "Pnma Sb₂S₃(100) on P6₃/mmc GaSe(0001)", "family": "junctions of semiconductors and insulators", "design": {"substrate": "GaSe P6_3/mmc", "film": "Sb2S3", "fit": 1}, "method": "One abrupt interface between two stoichiometric slabs in vacuum, at 0 K, with the film strained to the substrate. Indices are on the axes of each space group's standard setting. Each crystal was relaxed beforehand in r²SCAN+rVV10 in VASP. The learned potential PET-MAD ranked its faces and endings, and with D3 chose the arrangement, and but for magnetic metals and some other magnets set the film's thinning and inner displacements and each slab's far face, which DFT holds as they are. r²SCAN+rVV10 in our DFT code (PAW, 480 eV, dipole correction) relaxed up to 6 Å on each side of the interface, and the same atoms of each slab alone, for up to three pairs of endings. The values are those of the pair with the highest work of separation less the cost of its two cuts, which is the potential's less what the bare slabs gain in DFT. Band edges are those of the unstrained bulk crystals in HSE06, plus any spin–orbit shift from r²SCAN in VASP, lined up by the atoms' potentials in each slab's middle, and followed to the interface along any field there.", "check_against_measurements": {"summary": "The valence offsets were compared with published measurements on 103 pairs, whatever face was measured, and the conduction offsets on 40, many of them derived from measured gaps. They were 0.91 and 0.93 eV off (root mean square). Half of the valence offsets were within 0.38 eV, but 19 missed by over 1 eV, and the worst by 3.9 eV. Sorted afterwards, those with a face that is said to be made neutral by a partly filled plane, or with a warning of a field, did no better than predicting no change, and those with a gap of over 6 eV were about 1.2 eV off. The work and the dipole are unchecked. About a fifth of the library was added after this comparison: most of its magnets, ordered alloys and semimetals, every crystal of over 24 atoms, and those with Pr, Nd or a noble gas.", "properties": {"valence offset": {"bar": "missed, with a mean error in a change of 0.92 eV, against a bar of 0.35 and 1.76 for predicting no change", "least_change_taken_as_resolved": "0.95 eV"}, "conduction offset": {"bar": "missed, with a mean error in a change of 0.70 eV, against a bar of 0.35 and 1.42 for predicting no change", "least_change_taken_as_resolved": "0.95 eV"}}}, "warnings": ["Nothing tests how far the two crystals would react in time, or whether this interface could be grown. Other faces, endings or oxygen contents can give very different values."], "substrate": {"formula": "GaSe", "space_group": "P6_3/mmc", "lattice_lengths_A": [3.757, 3.757, 16.024], "face": "(0001)", "cells_in_the_ending": 1, "outer_planes_before_relaxing": "Se, Ga at 1.2 Å", "on_the_relaxed_bare_face": "each element's outermost atom lies at a depth of 0.0 Å for Se and 1.2 Å for Ga", "hse06_gap_eV": 1.79, "r2scan_rvv10_gap_without_spin_orbit_coupling_eV": 1.41, "spin_orbit_coupling_included": true, "bare_ionisation_energy_eV": 5.44, "bare_electron_affinity_eV": 3.64}, "film": {"formula": "Sb2S3", "space_group": "Pnma", "lattice_lengths_A": [11.443, 3.839, 11.22], "face": "(100)", "cells_in_the_ending": 1, "outer_planes_before_relaxing": "S, SbS at 0.8 Å, SbS at 1.9 Å, SbS at 2.8 Å", "on_the_relaxed_bare_face": "each element's outermost atom lies at a depth of 0.0 Å for S and 0.7 Å for Sb", "note": "The lattice lengths are the unstrained crystal's, and the bare levels the strained film's.", "hse06_gap_eV": 1.78, "r2scan_rvv10_gap_without_spin_orbit_coupling_eV": 1.47, "spin_orbit_coupling_included": true, "bare_ionisation_energy_eV": 5.8, "bare_electron_affinity_eV": 4.01}, "fit": "2 cells of Sb₂S₃(100) on 7 of GaSe(0001), with [010] along [11-20], in 85.6 Å² and 164 atoms; the film is strained by +4.3% and −4.8% in the plane and +0.9% along its normal", "values": {"valence_offset_eV": -0.33, "conduction_offset_eV": -0.34, "work_of_separation_J_per_m2": 0.22, "shortest_distance_across_A": 3.4, "interface_dipole_eV": 0.03, "alignment": "staggered (type II), with the lower conduction edge in Sb₂S₃ and the higher valence edge in GaSe"}, "standard_errors": {}, "definitions": {"valence_offset_eV": "The film's valence edge less the substrate's.", "conduction_offset_eV": "The film's conduction edge less the substrate's.", "work_of_separation_J_per_m2": "The energy to part the interface into two relaxed slabs, with the film still strained.", "shortest_distance_across_A": "The shortest distance between an atom of the substrate and one of the film.", "interface_dipole_eV": "How far joining raises the film's levels against the substrate's, from where a common vacuum level puts them."}, "search": ["the learned potential PET-MAD, with D3's dispersion, relaxed 32 placings, and has a work of separation of 0.23 J/m² for this one", "GaSe ends, before relaxing and in one cell of its face, in Se, Ga at 1.2 Å", "Sb₂S₃ ends, before relaxing and in one cell of its face, in S, SbS at 0.8 Å, SbS at 1.9 Å, SbS at 2.8 Å"], "other_endings": [], "bonding": "shortest distance across 3.40 Å (S–Se, the film's atom first); contacts within 1.17 times their covalent radii and 0.7 Å of both atoms' shortest: none", "structure": {"cell_A": [[3.757, 0.0, 0.0], [-1.879, 22.779, 0.0], [0.0, 0.0, 60.48]], "symbols": "Se Ga Ga Se Se Ga Ga Se Se Ga Ga Se Se Ga Ga Se Se Ga Ga Se Se Ga Ga Se Se Ga Ga Se Se Ga Ga Se Se Ga Ga Se Se Ga Ga Se Se Ga Ga Se Se Ga Ga Se Se Ga Ga Se Se Ga Ga Se Se Ga Ga Se Se Ga Ga Se Se Ga Ga Se Se Ga Ga Se Se Ga Ga Se Se Ga Ga Se Se Ga Ga Se S Sb S S Sb Sb S S Sb S S Sb S S Sb Sb S S Sb S S Sb S S Sb Sb S S Sb S S Sb S S Sb Sb S S Sb S S Sb S S Sb Sb S S Sb S S Sb S S Sb Sb S S Sb S S Sb S S Sb Sb S S Sb S S Sb S S Sb Sb S S Sb S", "substrate_atoms": 84, "positions_from_the_learned_potential_A": [[-0.0, 2.17, 7.37], [1.88, 1.09, 8.53], [1.88, 1.08, 10.97], [0.0, 2.17, 12.13], [1.88, 1.08, 15.39], [0.0, 2.17, 16.55], [0.0, 2.17, 18.98], [1.88, 1.08, 20.14], [0.0, 2.17, 23.4], [1.88, 1.09, 24.57], [1.9, 1.1, 27.01], [0.02, 2.16, 28.19], [1.88, 5.43, 7.37], [-0.0, 4.34, 8.53], [0.0, 4.34, 10.97], [1.88, 5.42, 12.13], [0.0, 4.34, 15.39], [1.88, 5.42, 16.55], [1.88, 5.42, 18.98], [0.0, 4.34, 20.14], [1.88, 5.42, 23.4], [-0.0, 4.34, 24.58], [0.01, 4.33, 27.03], [1.88, 5.43, 28.21], [-0.0, 8.68, 7.37], [1.88, 7.6, 8.53], [1.88, 7.59, 10.97], [0.0, 8.68, 12.13], [1.88, 7.59, 15.39], [0.0, 8.68, 16.55], [0.0, 8.68, 18.98], [1.88, 7.59, 20.14], [0.0, 8.68, 23.4], [1.88, 7.59, 24.56], [1.88, 7.57, 27.0], [-0.0, 8.68, 28.14], [1.88, 11.94, 7.37], [-0.0, 10.85, 8.53], [0.0, 10.85, 10.97], [1.88, 11.93, 12.13], [0.0, 10.85, 15.39], [1.88, 11.93, 16.55], [1.88, 11.93, 18.98], [0.0, 10.85, 20.14], [1.88, 11.93, 23.4], [-0.0, 10.85, 24.56], [-0.02, 10.87, 26.98], [1.85, 11.94, 28.12], [-0.0, 15.19, 7.37], [1.88, 14.1, 8.53], [1.88, 14.1, 10.97], [0.0, 15.19, 12.13], [1.88, 14.1, 15.39], [0.0, 15.19, 16.55], [0.0, 15.19, 18.98], [1.88, 14.1, 20.14], [0.0, 15.19, 23.4], [1.88, 14.1, 24.57], [1.87, 14.12, 27.0], [-0.01, 15.18, 28.19], [1.88, 18.44, 7.37], [-0.0, 17.36, 8.53], [0.0, 17.35, 10.97], [1.88, 18.44, 12.13], [0.0, 17.36, 15.39], [1.88, 18.44, 16.55], [1.88, 18.44, 18.98], [0.0, 17.36, 20.14], [1.88, 18.44, 23.4], [-0.0, 17.35, 24.57], [0.0, 17.34, 27.02], [1.89, 18.44, 28.19], [-0.0, 21.7, 7.37], [1.88, 20.61, 8.53], [1.88, 20.61, 10.97], [0.0, 21.69, 12.13], [1.88, 20.61, 15.39], [0.0, 21.69, 16.55], [0.0, 21.69, 18.98], [1.88, 20.61, 20.14], [0.0, 21.69, 23.4], [1.88, 20.6, 24.55], [1.92, 20.58, 26.97], [0.04, 21.67, 28.1], [1.0, 16.59, 53.11], [-0.84, 14.88, 52.38], [-1.01, 19.54, 52.45], [2.0, 1.68, 51.23], [0.87, 18.36, 51.29], [-1.59, 22.2, 50.27], [-0.84, 15.84, 50.13], [0.29, 20.83, 49.24], [1.98, 2.73, 49.01], [0.15, 0.93, 48.29], [0.64, 18.03, 47.27], [-1.3, 19.8, 46.57], [-1.06, 15.2, 46.38], [0.52, 21.59, 45.46], [0.82, 16.49, 45.29], [0.27, 1.11, 44.5], [-1.3, 18.81, 44.33], [2.15, 2.41, 43.41], [0.52, 20.6, 43.22], [-1.42, 22.36, 42.52], [0.92, 16.67, 41.49], [-0.89, 14.9, 40.81], [-1.13, 19.49, 40.61], [1.99, 1.71, 39.68], [0.74, 18.21, 39.51], [-1.52, 22.18, 38.73], [-0.89, 15.88, 38.56], [0.35, 20.89, 37.63], [1.99, 2.71, 37.44], [0.17, 0.94, 36.74], [0.48, 18.01, 35.7], [-1.46, 19.83, 35.01], [-1.25, 15.15, 34.74], [0.42, 21.57, 33.93], [0.64, 16.52, 33.73], [0.23, 1.33, 32.86], [-1.45, 18.82, 32.76], [2.11, 2.5, 31.67], [0.4, 20.65, 31.67], [-1.52, 22.39, 30.99], [1.94, 5.2, 53.11], [0.1, 3.5, 52.38], [-0.07, 8.15, 52.45], [1.06, 13.06, 51.23], [1.81, 6.97, 51.29], [-0.65, 10.81, 50.27], [0.1, 4.45, 50.13], [1.23, 9.44, 49.24], [1.04, 14.12, 49.01], [-0.79, 12.32, 48.29], [1.58, 6.64, 47.27], [-0.36, 8.41, 46.57], [-0.12, 3.81, 46.38], [1.46, 10.2, 45.46], [1.76, 5.1, 45.29], [-0.67, 12.5, 44.5], [-0.36, 7.42, 44.33], [1.21, 13.8, 43.41], [1.46, 9.21, 43.22], [-0.48, 10.97, 42.52], [1.86, 5.28, 41.49], [0.05, 3.51, 40.81], [-0.19, 8.1, 40.61], [1.05, 13.1, 39.68], [1.68, 6.82, 39.51], [-0.58, 10.8, 38.73], [0.05, 4.49, 38.56], [1.29, 9.5, 37.63], [1.05, 14.1, 37.44], [-0.77, 12.33, 36.74], [1.67, 6.63, 35.72], [-0.23, 8.42, 35.01], [-0.1, 3.77, 34.78], [1.64, 10.13, 33.87], [1.78, 5.12, 33.74], [-0.4, 12.66, 32.66], [-0.22, 7.35, 32.77], [1.48, 13.81, 31.46], [1.65, 9.12, 31.64], [-0.25, 10.84, 30.92]], "relaxed_positions_A": [[-0.0, 2.17, 7.37], [1.88, 1.09, 8.53], [1.88, 1.08, 10.97], [0.0, 2.17, 12.13], [1.88, 1.08, 15.39], [0.0, 2.17, 16.55], [0.0, 2.17, 18.98], [1.88, 1.08, 20.14], [0.0, 2.17, 23.4], [1.88, 1.09, 24.57], [1.9, 1.1, 27.0], [0.02, 2.16, 28.18], [1.88, 5.43, 7.37], [-0.0, 4.34, 8.53], [0.0, 4.34, 10.97], [1.88, 5.42, 12.13], [0.0, 4.34, 15.39], [1.88, 5.42, 16.55], [1.88, 5.42, 18.98], [0.0, 4.34, 20.14], [1.88, 5.42, 23.4], [0.0, 4.34, 24.57], [0.01, 4.33, 27.02], [1.88, 5.42, 28.18], [-0.0, 8.68, 7.37], [1.88, 7.6, 8.53], [1.88, 7.59, 10.97], [0.0, 8.68, 12.13], [1.88, 7.59, 15.39], [0.0, 8.68, 16.55], [0.0, 8.68, 18.98], [1.88, 7.59, 20.14], [0.0, 8.68, 23.4], [1.88, 7.59, 24.56], [1.87, 7.57, 26.99], [-0.01, 8.67, 28.13], [1.88, 11.94, 7.37], [-0.0, 10.85, 8.53], [0.0, 10.85, 10.97], [1.88, 11.93, 12.13], [0.0, 10.85, 15.39], [1.88, 11.93, 16.55], [1.88, 11.93, 18.98], [0.0, 10.85, 20.14], [1.88, 11.93, 23.4], [-0.0, 10.85, 24.55], [-0.02, 10.87, 26.97], [1.85, 11.94, 28.11], [-0.0, 15.19, 7.37], [1.88, 14.1, 8.53], [1.88, 14.1, 10.97], [0.0, 15.19, 12.13], [1.88, 14.1, 15.39], [0.0, 15.19, 16.55], [0.0, 15.19, 18.98], [1.88, 14.1, 20.14], [0.0, 15.19, 23.4], [1.88, 14.11, 24.56], [1.86, 14.12, 27.0], [-0.01, 15.18, 28.18], [1.88, 18.44, 7.37], [-0.0, 17.36, 8.53], [0.0, 17.35, 10.97], [1.88, 18.44, 12.13], [0.0, 17.36, 15.39], [1.88, 18.44, 16.55], [1.88, 18.44, 18.98], [0.0, 17.36, 20.14], [1.88, 18.44, 23.4], [0.0, 17.36, 24.57], [0.0, 17.35, 27.01], [1.89, 18.44, 28.17], [-0.0, 21.7, 7.37], [1.88, 20.61, 8.53], [1.88, 20.61, 10.97], [0.0, 21.69, 12.13], [1.88, 20.61, 15.39], [0.0, 21.69, 16.55], [0.0, 21.69, 18.98], [1.88, 20.61, 20.14], [0.0, 21.69, 23.4], [1.88, 20.6, 24.54], [1.91, 20.58, 26.96], [0.04, 21.67, 28.09], [0.97, 16.56, 53.12], [-0.88, 14.86, 52.38], [-1.04, 19.51, 52.45], [1.97, 1.65, 51.23], [0.84, 18.33, 51.29], [-1.62, 22.17, 50.27], [-0.87, 15.81, 50.13], [0.26, 20.8, 49.25], [1.95, 2.7, 49.01], [0.11, 0.9, 48.29], [0.61, 18.0, 47.27], [-1.34, 19.77, 46.58], [-1.1, 15.17, 46.38], [0.48, 21.56, 45.47], [0.79, 16.46, 45.29], [0.23, 1.08, 44.51], [-1.34, 18.78, 44.34], [2.12, 2.38, 43.41], [0.48, 20.57, 43.22], [-1.46, 22.33, 42.52], [0.88, 16.64, 41.49], [-0.93, 14.87, 40.81], [-1.16, 19.46, 40.62], [1.95, 1.69, 39.68], [0.71, 18.18, 39.51], [-1.56, 22.16, 38.73], [-0.92, 15.85, 38.56], [0.32, 20.86, 37.64], [1.95, 2.68, 37.44], [0.14, 0.91, 36.75], [0.46, 18.01, 35.69], [-1.47, 19.83, 35.01], [-1.27, 15.13, 34.76], [0.41, 21.57, 33.92], [0.62, 16.49, 33.74], [0.25, 1.33, 32.88], [-1.46, 18.84, 32.76], [2.13, 2.53, 31.71], [0.39, 20.66, 31.65], [-1.53, 22.41, 31.01], [1.91, 5.17, 53.12], [0.06, 3.47, 52.38], [-0.1, 8.12, 52.45], [1.03, 13.04, 51.23], [1.78, 6.94, 51.29], [-0.68, 10.78, 50.27], [0.07, 4.42, 50.13], [1.2, 9.42, 49.25], [1.01, 14.09, 49.01], [-0.83, 12.29, 48.29], [1.55, 6.61, 47.27], [-0.4, 8.38, 46.58], [-0.16, 3.78, 46.38], [1.42, 10.17, 45.47], [1.73, 5.07, 45.29], [-0.71, 12.47, 44.51], [-0.4, 7.39, 44.34], [1.18, 13.77, 43.41], [1.42, 9.18, 43.22], [-0.52, 10.94, 42.52], [1.82, 5.25, 41.49], [0.01, 3.48, 40.81], [-0.22, 8.07, 40.62], [1.01, 13.08, 39.68], [1.65, 6.79, 39.51], [-0.62, 10.77, 38.73], [0.01, 4.46, 38.56], [1.25, 9.47, 37.64], [1.01, 14.07, 37.44], [-0.8, 12.3, 36.75], [1.67, 6.62, 35.72], [-0.21, 8.42, 35.01], [-0.11, 3.77, 34.8], [1.64, 10.14, 33.86], [1.77, 5.1, 33.74], [-0.37, 12.68, 32.69], [-0.22, 7.37, 32.76], [1.51, 13.83, 31.49], [1.64, 9.15, 31.64], [-0.25, 10.88, 30.94]], "largest_force_eV_per_A": 0.018}, "run_times": ["structure search with the learned potential PET-MAD and D3 (164 atoms): 307 s on 16 vCPUs (AMD EPYC).", "r²SCAN+rVV10 potentials and edges of a bulk crystal in our DFT code, 2 runs (8 to 20 atoms): 6 to 7 s each on 16 vCPUs (AMD EPYC, Intel Xeon).", "HSE06 band edges of a bulk crystal in our DFT code, 2 runs (8 to 20 atoms): 7 to 18 s each on 16 vCPUs (AMD EPYC).", "r²SCAN+rVV10 relaxation of a slab in our DFT code, 3 runs (80 to 164 atoms): 121 to 988 s each on 16 vCPUs (Intel Xeon).", "r²SCAN+rVV10 single point of a slab in our DFT code, 3 runs (80 to 164 atoms): 72 to 435 s each on 16 vCPUs (AMD EPYC, Intel Xeon)."]}